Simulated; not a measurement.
{"formula": "U2TaS6", "space_group": "P2_1/c", "property": "effective masses", "method": {"name": "r²SCAN without spin–orbit coupling or phonons, as the bare bands' conductivity masses, averaged over each edge's carriers at 300 K", "program": "The DFT code and BoltzTraP2 26.3.1"}, "notes": ["A carrier's mass is the harmonic mean over directions.", "The distance to the next band is the least at one k-point, among the states within 0.1 eV of the edge.", "Spin–orbit coupling splits a degenerate valence top, and can make the holes' density-of-states mass lighter.", "The moments are held in their order, which a real crystal may have lost at 300 K. Another order, even of nearly the same energy, can halve or double a heavy mass.", "In reality an actinide's 5f bands are much changed by spin–orbit coupling and by correlation, which are left out, so the figures for any edge that is made of them are only a rough guide.", "The remaining notes are on the crystal's structure and ground state.", "A partly filled 5f shell has several states in r²SCAN, and a calculation can end in one that is up to 0.1 eV per atom above the lowest, with another gap and another ranking of the magnetic orders.", "The ground state's moments on uranium are the spins alone, without the orbital moments that spin–orbit coupling brings. The real moments on uranium, and their order, may be quite different, or they may vanish.", "r²SCAN puts the filled 5f levels of uranium too high and the empty ones too low, so the real gap may be much wider than r²SCAN's.", "r²SCAN can choose the wrong magnetic order, or give one to a crystal that really has none."], "caution": "Some of these results are doubtful; see the notes after them.", "values": {"electron_mass_mₑ": 3.8, "electron_masses_by_direction_mₑ": {"along b": 1.8, "at 5° from c": 6.1, "at 5° from the normal to the bc plane": 15}, "electron_density_of_states_mass_mₑ": 5.5, "effective_density_of_conduction_states_at_300_K_per_cm3": 3.2e+20, "distance_to_the_next_conduction_band_of_its_spin_eV": 0.0, "hole_mass_mₑ": 2.2, "hole_masses_by_direction_mₑ": {"along b": 0.93, "at 20° from the normal to the bc plane": 4.1, "at 20° from c": 20}, "hole_density_of_states_mass_mₑ": 4.9, "effective_density_of_valence_states_at_300_K_per_cm3": 2.7e+20, "distance_to_the_next_valence_band_of_its_spin_eV": 0.0}, "structure": {"cell": {"a": 6.237, "b": 7.202, "c": 10.641, "beta": 124.71}, "sites": [["U", "4e", 0.2828, 0.1202, 0.7476], ["Ta", "2a", 0, 0, 0], ["S", "4e", 0.1342, 0.0325, 0.2629], ["S", "4e", 0.2114, 0.6946, 0.0605], ["S", "4e", 0.3916, 0.1657, 0.061]], "relaxed_in": "r²SCAN", "starting_structure": "a guess, made by putting other elements into a known structure and scaling its cell"}, "ground_state": {"method": "r²SCAN", "program": "dft", "energy_above_hull_meV_per_atom": 21, "magnetic_order": "antiferromagnetic"}, "notes_on_the_results": {"notes": ["Two bands of one spin meet at the valence top, to within 5 meV.", "The gap of these bands, 0.16 eV, is well under HSE06's, 0.55, but HSE06 can overstate the gaps of such compounds, so either may be the nearer.", "The real crystal may be a metal, without these band edges.", "The magnetic cell is twice as large as the crystal's primitive cell. That folds the bands, so the next band can be the same one, brought from another wavevector.", "A check of the slopes at some points suggests that the interpolation makes the electrons about 7% too light.", "The remaining notes are on the crystal's structure and ground state.", "The ground state's band edges weren't searched for again with spin–orbit coupling, so its gap with that may be too wide."], "on_the_method": {"known_error": "We have no test on magnets or on bands as narrow as its electrons', whose masses depend strongly on the functional, and whose real carriers often hop as small polarons."}}, "run_times": {"this_property": ["r²SCAN single point with band energies, 9 runs (36 atoms, 48 k-points, spin-polarised): from 21 s (bands at 1 k-point) to 5.1 min (bands at 160 k-points) on 16 vCPUs, summing to 24 min.", "BoltzTraP2, band interpolation and Boltzmann transport (36 atoms, 30 bands, 494 irreducible k-points): 20 s on 4 vCPUs (AMD EPYC).", "Together these used 6.4 vCPU-hours."]}}